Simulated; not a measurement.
{"title": "Ordered monolayers of R–NH₂ (R = octyl) on bare W(110)", "method": "Plane-wave PAW DFT in VASP 6.6.1, at 0 K with no vibrations. rev-vdW-DF2 relaxed the structures, and r²SCAN+rVV10, optB88-vdW and BEEF-vdW are single points on those. The three vdW-DFs use VASP's recommended PAW datasets at 500 eV, and r²SCAN+rVV10 harder ones at 600 eV. The single points have real-space projectors, a dipole correction and on a metal a finer mesh of k-points than the relaxations. Smearing is Gaussian, of 0.15 eV on a metal and otherwise 0.03, and energies are extrapolated to none. At each density, rigid molecules with extended chains were packed from random starts, the learned potential PET-MAD-S with D3 relaxed and varied the best of those, and DFT relaxed the lowest few. The free molecule is the lowest of up to four conformers, with its chain extended.", "known_errors": "This kind of calculation missed our marks against measured monolayers, each of which was compared at its measured density, or else at the one with the lowest energy per molecule. For 33 layers the change of work function was off by 0.5 to 0.6 eV (69 to 87%, by the functional), mostly too negative, which is about as poor as guessing one value. Only 8 of those were measured from a clean face, and there rev-vdW-DF2 was off by 0.4 eV (56%). The tilts of 22 were off by 23° (109%), mostly too large. The thicknesses of 13 were off by 18%, and the densities of 18 by 19%, both mostly too small. The energies are unchecked. A second, harder search of 55 random layers found a packing over 0.1 eV lower for 3 of them, by up to 0.3 eV (16%). It moved their changes of work function, which depend strongly on the packing, by about 0.14 eV (12%) on average, and by up to 1.6 eV. Finer k-points moved 16 layers' energies by at most 0.02 eV (0.3% on average). The layer is a perfect crystal with at most three molecules in its cell, on a flat face. So small a cell can space the heads unevenly, which overstates a layer's crowding. A real layer has disordered chains, domains and pinholes, and may rebuild the face, as thiolates do on Cu, Ag and Au by binding adatoms. The search started from the stated form of the head, with acidic protons free to move, so another form may be lower. No barrier to forming the layer, or to its falling apart, was calculated. The energies leave out the entropy that a gas loses on binding, and any solvent, so they don't by themselves say which density forms. ", "face": {"name": "bare W(110)", "made": "The slab was cut from the bulk crystal, with 4 atomic layers. The lowest 2 are held at the bulk's places. It keeps the lattice constants of r²SCAN+rVV10, and was relaxed again in each layer's own cell."}, "molecule": {"formula": "C₈H₁₉N", "smiles": "NCCCCCCCC", "R": "octyl"}, "equation": "R–NH₂ → RNH₂*", "notation": "* marks what is on the face, and a negative energy is downhill from the clean face and the gas. A tilt is from the face's normal, and the thickness runs from the clean face's highest atom to each molecule's highest, both other than H, and is averaged over the cell's molecules. The change of work function is that of the vacuum level over the face, against that under the slab.", "layers": [{"molecules_per_nm²": 4.72, "area_per_molecule_Å²": 21.2, "molecules_in_the_cell": 1, "k_points": "9×10", "energy_of_the_equation_per_molecule_eV": {"rev-vdW-DF2": -1.7, "r²SCAN+rVV10": -1.76, "optB88-vdW": -1.95, "BEEF-vdW": -1.29}, "energy_per_area_in_rev-vdW-DF2_eV_per_nm²": -8.0, "change_of_work_function_eV": {"rev-vdW-DF2": -2.9, "r²SCAN+rVV10": -3.06, "optB88-vdW": -2.9, "BEEF-vdW": -2.89}, "work_function_of_the_clean_slab_eV": {"rev-vdW-DF2": 5.09, "r²SCAN+rVV10": 5.02, "optB88-vdW": 5.07, "BEEF-vdW": 5.07}, "tilt_of_each_tail_degrees": [33], "thickness_Å": 11.1, "gauche_bonds_within_the_cell's_tails": 0, "each_molecule's_bonds_to_the_face_Å": ["N–W 2.31"], "packings_relaxed_with_the_potential": 63, "DFT's_other_packings_above_it_eV_per_molecule": [0.0, 0.04]}, {"molecules_per_nm²": 4.04, "area_per_molecule_Å²": 24.7, "molecules_in_the_cell": 2, "k_points": "4×9", "energy_of_the_equation_per_molecule_eV": {"rev-vdW-DF2": -1.73, "r²SCAN+rVV10": -1.83, "optB88-vdW": -1.98, "BEEF-vdW": -1.2}, "energy_per_area_in_rev-vdW-DF2_eV_per_nm²": -7.0, "change_of_work_function_eV": {"rev-vdW-DF2": -2.72, "r²SCAN+rVV10": -2.87, "optB88-vdW": -2.72, "BEEF-vdW": -2.71}, "work_function_of_the_clean_slab_eV": {"rev-vdW-DF2": 5.07, "r²SCAN+rVV10": 5.02, "optB88-vdW": 5.07, "BEEF-vdW": 5.07}, "tilt_of_each_tail_degrees": [48, 47], "thickness_Å": 9.2, "gauche_bonds_within_the_cell's_tails": 0, "each_molecule's_bonds_to_the_face_Å": ["N–W 2.30", "N–W 2.32"], "packings_relaxed_with_the_potential": 78, "DFT's_other_packings_above_it_eV_per_molecule": [0.01, 0.13]}, {"molecules_per_nm²": 3.54, "area_per_molecule_Å²": 28.3, "molecules_in_the_cell": 1, "k_points": "8×8", "energy_of_the_equation_per_molecule_eV": {"rev-vdW-DF2": -1.82, "r²SCAN+rVV10": -1.91, "optB88-vdW": -2.06, "BEEF-vdW": -1.32}, "energy_per_area_in_rev-vdW-DF2_eV_per_nm²": -6.4, "change_of_work_function_eV": {"rev-vdW-DF2": -2.51, "r²SCAN+rVV10": -2.63, "optB88-vdW": -2.5, "BEEF-vdW": -2.49}, "work_function_of_the_clean_slab_eV": {"rev-vdW-DF2": 5.11, "r²SCAN+rVV10": 5.02, "optB88-vdW": 5.06, "BEEF-vdW": 5.06}, "tilt_of_each_tail_degrees": [54], "thickness_Å": 8.4, "gauche_bonds_within_the_cell's_tails": 0, "each_molecule's_bonds_to_the_face_Å": ["N–W 2.30"], "packings_relaxed_with_the_potential": 77, "DFT's_other_packings_above_it_eV_per_molecule": [0.0, 0.05]}], "between_the_densities": {"molecules_per_nm²_with_the_lowest_energy_per_molecule": {"rev-vdW-DF2": 3.54, "r²SCAN+rVV10": 3.54, "optB88-vdW": 3.54, "BEEF-vdW": 3.54}, "one_density_is_within_0.05_eV_of_the_lowest_in_every_method": true, "energy_of_each_added_molecule_eV": {"from 3.54 to 4.04 per nm²": {"rev-vdW-DF2": -1.1, "r²SCAN+rVV10": -1.3, "optB88-vdW": -1.4, "BEEF-vdW": -0.4}, "from 4.04 to 4.72 per nm²": {"rev-vdW-DF2": -1.5, "r²SCAN+rVV10": -1.3, "optB88-vdW": -1.8, "BEEF-vdW": -1.8}}, "note": "An added molecule's energy is a small difference between two layers, which magnifies their errors several times."}, "structure_of_one_layer": {"molecules_per_nm²": 4.72, "cell_Å": [[0.913, 5.162, 0.0], [-3.65, 2.581, 0.0], [0.0, 0.0, 36.0]], "atoms_Å": ["W -2.74 3.87 1.00 held", "W -1.83 5.16 3.24 held", "W -1.82 1.29 5.48", "W -0.89 2.57 7.79", "W 0.00 3.87 1.00 held", "W 0.00 0.00 3.24 held", "W -2.74 3.87 5.50", "W -1.82 5.18 7.64", "W -1.83 1.29 1.00 held", "W -0.91 2.58 3.24 held", "W -0.00 3.87 5.48", "W -3.67 2.56 7.64", "N -1.14 2.60 10.08", "C -0.14 3.16 11.01", "C -0.59 3.22 12.47", "C -1.00 1.87 13.08", "C -1.37 1.99 14.56", "C -1.79 0.67 15.20", "C -2.17 0.80 16.68", "C -2.62 -0.52 17.30", "C -3.00 -0.40 18.77", "H -1.34 1.61 10.27", "H -2.04 3.11 10.17", "H 0.11 4.17 10.63", "H 0.78 2.56 10.89", "H 0.23 3.65 13.07", "H -1.44 3.93 12.56", "H -0.18 1.14 12.95", "H -1.86 1.45 12.52", "H -0.52 2.42 15.11", "H -2.19 2.73 14.67", "H -2.65 0.25 14.64", "H -0.97 -0.07 15.09", "H -2.97 1.55 16.79", "H -1.30 1.19 17.25", "H -1.82 -1.28 17.18", "H -3.49 -0.91 16.72", "H -3.82 0.32 18.92", "H -2.14 -0.06 19.37", "H -3.33 -1.37 19.19"]}, "run_times": ["rev-vdW-DF2 relaxation of a molecule in VASP, with the learned potential PET-MAD-S choosing the steps, 2 runs (28 atoms): 209 to 240 s each on 32 vCPUs (AMD EPYC, Intel Xeon).", "single points of a molecule in VASP, in rev-vdW-DF2, optB88-vdW, BEEF-vdW (28 atoms): 288 s on 32 vCPUs (AMD EPYC).", "single points of a molecule in VASP, in r²SCAN+rVV10 (28 atoms): 267 s on 32 vCPUs (AMD EPYC).", "search over packings with the learned potential PET-MAD-S and D3, 2 runs (40 to 44 atoms): 131 to 173 s each on 16 vCPUs (AMD EPYC).", "rev-vdW-DF2 relaxation in VASP, with the learned potential PET-MAD-S choosing the steps, 16 runs (12 to 44 atoms): 560 to 3,981 s each on 16 vCPUs (AMD EPYC).", "single points in VASP, in rev-vdW-DF2, optB88-vdW, BEEF-vdW, 11 runs (12 to 44 atoms): 1,329 to 3,674 s each on 16 vCPUs (AMD EPYC, Intel Xeon).", "single points in VASP, in r²SCAN+rVV10, 6 runs (12 to 84 atoms): 3,138 to 6,817 s each on 32 vCPUs (AMD EPYC).", "single points in VASP, in rev-vdW-DF2, with spin, 2 runs (40 to 44 atoms): 829 to 898 s each on 16 vCPUs (AMD EPYC, Intel Xeon).", "search over packings with the learned potential PET-MAD-S and D3 (84 atoms): 352 s on 32 vCPUs (AMD EPYC).", "rev-vdW-DF2 relaxation in VASP, with the learned potential PET-MAD-S choosing the steps, 3 runs (84 atoms): 1,545 to 2,384 s each on 32 vCPUs (AMD EPYC).", "single points in VASP, in rev-vdW-DF2, optB88-vdW, BEEF-vdW, 3 runs (84 atoms): 2,498 to 3,568 s each on 32 vCPUs (AMD EPYC, Intel Xeon).", "single points in VASP, in rev-vdW-DF2, with spin (84 atoms): 795 s on 32 vCPUs (AMD EPYC)."]}